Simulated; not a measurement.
{"formula": "Ti5NbBi2", "space_group": "P-4m2", "property": "magnetic ordering temperature, exchange couplings and magnons", "method": {"name": "r²SCAN linear response, with a classical Monte Carlo", "program": "The DFT code and UppASD 6.0.2"}, "notes": ["The spins are turned slightly, with all the electrons free to relax, and the energy is mapped on E = −Σ J e·e over pairs of unit vectors, so a positive J favours parallel spins.", "The Curie–Weiss temperature is much rougher than an ordering temperature, and can have the wrong sign where couplings compete.", "A coupling's neighbours are the number of such pairs that an atom of its first site has, on average.", "An element's sites are numbered as they come in the structure.", "The values leave out spin–orbit coupling.", "The remaining notes are on the crystal's structure and ground state.", "r²SCAN can give a metal moments that are too large, or that the real one lacks, and can choose the wrong order."], "caution": "Some of these results are doubtful; see the notes after them.", "structure": {"cell": {"a": 5.321, "c": 5.318}, "sites": [["Ti", "1a", 0, 0, 0], ["Ti", "4k", 0.2473, 0.5, 0.2643], ["Nb", "1d", 0, 0, 0.5], ["Bi", "2g", 0, 0.5, 0.7628]], "relaxed_in": "r²SCAN", "starting_structure": "a guess, made by putting other elements into another crystal's structure, and relaxing or resizing it with learned potentials"}, "values": {"curie_temperature_K": 243, "mean_field_temperature_K": 311, "curie_weiss_temperature_K": 308, "model_keeps_the_order": true, "magnon_bandwidth_meV": 314, "spin_wave_stiffness_meV_Å2": 381, "exchange_stiffness_pJ_per_m": 4.6, "mean_spins_with_what_they_induce_μB": {"Ti1": 0.75, "Ti2": 0.94}, "chief_couplings": [{"pair": "Ti2–Ti2", "distance_Å": 2.63, "neighbours": 1, "J_meV": 17.0}, {"pair": "Ti2–Ti2", "distance_Å": 2.69, "neighbours": 1, "J_meV": -0.35}, {"pair": "Ti2–Ti2", "distance_Å": 3.15, "neighbours": 2, "J_meV": 2.6}, {"pair": "Ti2–Ti2", "distance_Å": 3.39, "neighbours": 2, "J_meV": 1.0}, {"pair": "Ti2–Ti2", "distance_Å": 4.89, "neighbours": 4, "J_meV": 2.2}, {"pair": "Ti2–Ti2", "distance_Å": 5.05, "neighbours": 4, "J_meV": 3.7}, {"pair": "Ti2–Ti2", "distance_Å": 5.32, "neighbours": 2, "J_meV": -7.6}, {"pair": "Ti2–Ti2", "distance_Å": 5.32, "neighbours": 4, "J_meV": 0.2}, {"pair": "Ti2–Ti2", "distance_Å": 8.01, "neighbours": 1, "J_meV": 5.5}, {"pair": "Ti1–Ti2", "distance_Å": 3.28, "neighbours": 8, "J_meV": 6.3}, {"pair": "Ti1–Ti2", "distance_Å": 4.91, "neighbours": 8, "J_meV": 3.8}]}, "ground_state": {"method": "r²SCAN", "program": "dft", "energy_above_hull_meV_per_atom": 26, "magnetic_order": "ferromagnetic"}, "notes_on_the_results": {"notes": ["In this calculation it is a metal. The moment on Bi (0.14 μB) counts as induced, and not as a spin. Induced moments are by Hirshfeld's partitioning.", "All of one atom's couplings add up to: Ti1 +82.4, Ti2 +80.0 meV. The model fades them out between 12 and 24 Å, and each sum is of the faded ones, though the chief couplings are given whole. Couplings that aren't listed change these sums markedly.", "In the model this order is stable against every small turn, so no spiral, canting or other order lies lower.", "Moments this small change their size as they turn, which the model leaves out, so the temperatures may be wrong by a factor of two or more. Couplings that oppose this order cancel 36% of those that favour it. The Monte Carlo's figure is sensitive to errors in that share.", "The magnons are from linear spin-wave theory without anisotropy. The higher magnons would be broadened by the electrons' spin flips. The model holds these small moments at a fixed size, so its magnons may be far off.", "The response is on a k-mesh of 686 points, with a smearing of 0.1 eV.", "A metal's distant couplings converge slowly. In our test on 142 metals of up to 16 atoms, by the force theorem, a k-mesh 1.5 times as fine, with the couplings faded out by 36 Å, changed the mean-field temperature by a median 1%. It changed those stiffnesses and magnon speeds that we would give as values by a median 3%, and one in ten by over 14%, and it reversed the order's stability against small turns in 9 of the metals."]}, "run_times": {"this_property": ["r²SCAN single point (8 atoms, 5×5×5 k-mesh, spin-polarised, light settings): 12 s on 4 vCPUs (AMD EPYC).", "r²SCAN single point with exchange couplings (8 atoms, 686 k-points, spin-polarised): 37 min on 8 vCPUs (Intel Xeon).", "UppASD, classical Heisenberg Monte Carlo temperature scan with the model's ground state and spin waves (5 spins and 4,810 couplings per cell, supercells of some thousands of spins): 5.8 min on 4 vCPUs (AMD EPYC).", "Together these used 5.3 vCPU-hours."]}}